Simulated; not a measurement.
{"formula": "Fr2Te", "space_group": "Fm-3m", "property": "band gap", "method": {"name": "HSE06, without phonons or spin–orbit coupling, but for the values that name the coupling", "program": "dft", "known_error": "In our tests on 150 semiconductors to which it gave 1 to 4 eV, HSE06 missed the measured gap by 0.3 eV on average, and was up to about 1 eV too narrow in ionic ones."}, "notes": ["The change that spin–orbit coupling makes to the gap is from HSE06 made self-consistent with it.", "In our tests on 16 gaps under 4 eV, HSE06 with the coupling was 0.2 eV narrower than measured on average, and it can be 1 eV narrower in an ionic crystal.", "The remaining notes are on the crystal's structure and ground state.", "Nearly all the compounds of Fr from which the hull is built are copies of like elements' compounds, so a missing competing phase is likelier than usual."], "caution": "The crystal's structure or ground state is in some doubt; see the notes after the results.", "structure": {"cell": {"a": 9}, "sites": [["Fr", "8c", 0.25, 0.25, 0.25], ["Te", "4a", 0, 0, 0]], "relaxed_in": "r²SCAN+rVV10", "starting_structure": "a guess, made by putting other elements into another crystal's structure, with its cell estimated from like compounds, by learned potentials and a fit to DFT's volumes"}, "values": {"band_gap_eV": 2.12, "gap_type": "indirect", "valence_top_at": "X", "conduction_bottom_at": "Γ", "least_direct_gap_eV": 2.66, "least_direct_gap_at": "Γ", "band_gap_with_spin_orbit_eV": 2.01, "least_direct_gap_with_spin_orbit_eV": 2.43}, "ground_state": {"method": "r²SCAN+rVV10", "program": "dft", "energy_above_hull_meV_per_atom": 24, "band_gap_eV": 1.61, "band_gap_with_spin_orbit_eV": 1.53, "magnetic_order": "none"}, "notes_on_the_results": {"notes": ["The remaining notes are on the crystal's structure and ground state.", "The crystal lies 24 meV per atom above another structure of this formula, one built by analogy with a form of Cs₂Se, in space group Pnma."]}, "run_times": {"this_property": ["HSE06 single point (3 atoms, 4×4×4 k-mesh): 9 s on 16 vCPUs (AMD EPYC).", "HSE06 single point with band energies (3 atoms, 3×3×3 k-mesh, bands at 1 k-point): 6 s on 16 vCPUs (AMD EPYC).", "HSE06+SOC single point with band energies (3 atoms, 3×3×3 k-mesh, bands at 1 k-point): 2.3 min on 32 vCPUs (Intel Xeon).", "Together these used 78 vCPU-minutes."]}}